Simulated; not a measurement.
{"series": "Selective deposition: Ru(tmm)(CO)₃ [tricarbonyl(trimethylenemethane)ruthenium] on a layer of BuCN [pentanenitrile] on each surface", "what_changes": "the surface", "about": "These values are gathered from the members' own records, and the series may have further members that aren't given here. A pair of members is compared in the methods that have both. The methods disagree on it if two put it in opposite orders, each by more than any stated margin, and it's otherwise too close to tell if one is within that margin. Signs are counted likewise. A percentage is null where the mean size is within the margin. Agreement between methods doesn't show that they're right.", "quantities": [{"quantity": "the whole precursor's adsorption energy on the full layer, in eV", "methods_and_checks": ["Plane-wave PAW DFT on slabs in the DFT code. Learned potentials proposed the structures, r²SCAN+rVV10 converged them, and any other method is a single point on those. Energies have no zero-point terms. Each member has the fastest of its searched reactions, by transition-state theory at 250 °C and 10 Pa, so the sort can change along the series. A product can fall back until its by-product leaves, or until a further step uses it up, which is assumed to take a second. An H atom that splits off an arriving molecule on a metal is assumed not to return. The layer is one packing in a small periodic cell, on an ideal slab, and a missing molecule repeats in every cell. A real layer has a range of gaps, and boundaries and dirt, and can spread aside to make room. A co-reactant can also change it, as by hydrolysing a silane's remaining ligands. So these numbers don't say whether a real film grows. No barrier in a layer has been checked against a measurement. Forty cases on layers were searched again, from another seed and with twice the effort. In r²SCAN+rVV10, 76 bound states moved by 0.06 eV on average (5% of the binding), and three were lower by 0.2 to 0.9 eV. 126 reactions' tops moved by 0.15 eV (13% of their mean distance from the gas's level): 12 were lower by 0.2 to 1.3 eV, and 14 higher by 0.2 to 1.0. So the fastest rate at 250 °C moved over a hundredfold on 17 of 75 faces. Both searches share their potentials and their rules for sites, and can miss the same path. These are calculated steps on ideal slabs, and no forecast of whether or where a film grows, even where the methods agree. A rule that we built on such steps called 22 of 50 published cases of selective deposition rightly (44%), where always saying “no selectivity” gets 25."], "members": [{"member": "bare Ru(0001)", "r²SCAN+rVV10": -0.73, "rev-vdW-DF2": -0.61, "optB88-vdW": -0.85}]}, {"quantity": "the energy of the fastest reaction's top on the full layer, from the reactants, in eV", "methods_and_checks": ["Plane-wave PAW DFT on slabs in the DFT code. Learned potentials proposed the structures, r²SCAN+rVV10 converged them, and any other method is a single point on those. Energies have no zero-point terms. Each member has the fastest of its searched reactions, by transition-state theory at 250 °C and 10 Pa, so the sort can change along the series. A product can fall back until its by-product leaves, or until a further step uses it up, which is assumed to take a second. An H atom that splits off an arriving molecule on a metal is assumed not to return. The layer is one packing in a small periodic cell, on an ideal slab, and a missing molecule repeats in every cell. A real layer has a range of gaps, and boundaries and dirt, and can spread aside to make room. A co-reactant can also change it, as by hydrolysing a silane's remaining ligands. So these numbers don't say whether a real film grows. No barrier in a layer has been checked against a measurement. Forty cases on layers were searched again, from another seed and with twice the effort. In r²SCAN+rVV10, 76 bound states moved by 0.06 eV on average (5% of the binding), and three were lower by 0.2 to 0.9 eV. 126 reactions' tops moved by 0.15 eV (13% of their mean distance from the gas's level): 12 were lower by 0.2 to 1.3 eV, and 14 higher by 0.2 to 1.0. So the fastest rate at 250 °C moved over a hundredfold on 17 of 75 faces. Both searches share their potentials and their rules for sites, and can miss the same path. These are calculated steps on ideal slabs, and no forecast of whether or where a film grows, even where the methods agree. A rule that we built on such steps called 22 of 50 published cases of selective deposition rightly (44%), where always saying “no selectivity” gets 25."], "members": [{"member": "bare Ru(0001)", "note": "Ru(tmm)(CO)₃ → C₇H₅O₃Ru* + H*, by C–H scission.", "r²SCAN+rVV10": 0.36, "rev-vdW-DF2": 0.6, "optB88-vdW": 0.4}]}, {"quantity": "the whole precursor's adsorption energy on the layer with one molecule missing, in eV", "methods_and_checks": ["Plane-wave PAW DFT on slabs in the DFT code. Learned potentials proposed the structures, r²SCAN+rVV10 converged them, and any other method is a single point on those. Energies have no zero-point terms. Each member has the fastest of its searched reactions, by transition-state theory at 250 °C and 10 Pa, so the sort can change along the series. A product can fall back until its by-product leaves, or until a further step uses it up, which is assumed to take a second. An H atom that splits off an arriving molecule on a metal is assumed not to return. The layer is one packing in a small periodic cell, on an ideal slab, and a missing molecule repeats in every cell. A real layer has a range of gaps, and boundaries and dirt, and can spread aside to make room. A co-reactant can also change it, as by hydrolysing a silane's remaining ligands. So these numbers don't say whether a real film grows. No barrier in a layer has been checked against a measurement. Forty cases on layers were searched again, from another seed and with twice the effort. In r²SCAN+rVV10, 76 bound states moved by 0.06 eV on average (5% of the binding), and three were lower by 0.2 to 0.9 eV. 126 reactions' tops moved by 0.15 eV (13% of their mean distance from the gas's level): 12 were lower by 0.2 to 1.3 eV, and 14 higher by 0.2 to 1.0. So the fastest rate at 250 °C moved over a hundredfold on 17 of 75 faces. Both searches share their potentials and their rules for sites, and can miss the same path. These are calculated steps on ideal slabs, and no forecast of whether or where a film grows, even where the methods agree. A rule that we built on such steps called 22 of 50 published cases of selective deposition rightly (44%), where always saying “no selectivity” gets 25."], "members": [{"member": "bare Ru(0001)", "r²SCAN+rVV10": -3.35, "rev-vdW-DF2": -2.82, "optB88-vdW": -2.81}]}, {"quantity": "the energy of the fastest reaction's top on the layer with one molecule missing, from the reactants, in eV", "methods_and_checks": ["Plane-wave PAW DFT on slabs in the DFT code. Learned potentials proposed the structures, r²SCAN+rVV10 converged them, and any other method is a single point on those. Energies have no zero-point terms. Each member has the fastest of its searched reactions, by transition-state theory at 250 °C and 10 Pa, so the sort can change along the series. A product can fall back until its by-product leaves, or until a further step uses it up, which is assumed to take a second. An H atom that splits off an arriving molecule on a metal is assumed not to return. The layer is one packing in a small periodic cell, on an ideal slab, and a missing molecule repeats in every cell. A real layer has a range of gaps, and boundaries and dirt, and can spread aside to make room. A co-reactant can also change it, as by hydrolysing a silane's remaining ligands. So these numbers don't say whether a real film grows. No barrier in a layer has been checked against a measurement. Forty cases on layers were searched again, from another seed and with twice the effort. In r²SCAN+rVV10, 76 bound states moved by 0.06 eV on average (5% of the binding), and three were lower by 0.2 to 0.9 eV. 126 reactions' tops moved by 0.15 eV (13% of their mean distance from the gas's level): 12 were lower by 0.2 to 1.3 eV, and 14 higher by 0.2 to 1.0. So the fastest rate at 250 °C moved over a hundredfold on 17 of 75 faces. Both searches share their potentials and their rules for sites, and can miss the same path. These are calculated steps on ideal slabs, and no forecast of whether or where a film grows, even where the methods agree. A rule that we built on such steps called 22 of 50 published cases of selective deposition rightly (44%), where always saying “no selectivity” gets 25."], "members": [{"member": "bare Ru(0001)", "note": "Ru(tmm)(CO)₃ → C₇H₅O₃Ru* + H*, by C–H scission.", "r²SCAN+rVV10": -2.87, "rev-vdW-DF2": -2.36, "optB88-vdW": -2.29}]}]}